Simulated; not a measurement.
{"series": "Paramagnetic Co on a cation's site, where that cation's formal charge and the defect's charge add to +3, with S = 1", "what_changes": "the host or the site, and with them perhaps the atom that holds the spin", "about": "These values are gathered from the members' own records, and the series may have further members that aren't given here. A pair of members is compared in the methods that have both. The methods disagree on it if two put it in opposite orders, each by more than any stated margin, and it's otherwise too close to tell if one is within that margin. Signs are counted likewise. A percentage is null where the mean size is within the margin. Agreement between methods doesn't show that they're right.", "quantities": [{"quantity": "the isotropic hyperfine coupling of ⁵⁹Co, in MHz", "methods_and_checks": ["These are calculated by DFT in VASP, in HSE06, a dielectric-dependent PBE0, r²SCAN and PBEsol, all at HSE06's static structure, with no spin–orbit coupling. Even in the hybrids, a small isotropic part can be off by tens of per cent or more for that reason, as each record's tests on radicals show. Each cell has one k-point. For the same spin density a coupling goes as 1/S. Against measured couplings, HSE06's median error in size was 7% for nuclei other than transition-metal guests' own, which passed our check, and 39% for those, which missed it: d³ and d⁵ ions were too small, and the d⁷ and d⁸ ions of Co, Ni and Cu too large."], "members": [{"member": "Co_B(0) in cubic BN", "HSE06": -90.2, "DD-PBE0": -90.8, "PBEsol": -65.2}, {"member": "Co_Ga(0) in zinc-blende GaP", "HSE06": -107.0, "DD-PBE0": -91.5, "PBEsol": -66.8}]}, {"quantity": "the net spin in the space that is nearer to the guest than to any other atom, in electrons", "methods_and_checks": ["These are calculated by DFT in VASP, in HSE06, a dielectric-dependent PBE0, r²SCAN and PBEsol, all at HSE06's static structure, with no spin–orbit coupling. Even in the hybrids, a small isotropic part can be off by tens of per cent or more for that reason, as each record's tests on radicals show. Each cell has one k-point. For the same spin density a coupling goes as 1/S. Against measured couplings, HSE06's median error in size was 7% for nuclei other than transition-metal guests' own, which passed our check, and 39% for those, which missed it: d³ and d⁵ ions were too small, and the d⁷ and d⁸ ions of Co, Ni and Cu too large."], "members": [{"member": "Co_B(0) in cubic BN", "HSE06": 1.638, "DD-PBE0": 1.611, "r²SCAN": 1.529, "PBEsol": 1.363}, {"member": "Co_Ga(0) in zinc-blende GaP", "HSE06": 2.429, "DD-PBE0": 2.112, "r²SCAN": 2.113, "PBEsol": 1.671}], "agreement": {"margin": 0.02, "all methods": {"on_each_member's_sign": {"agree": 2, "disagree": 0}, "on_each_pair's_order": {"agree": 1, "disagree": 0}}, "DD-PBE0 against HSE06": {"on_each_member's_sign": {"agree": 2, "disagree": 0}, "on_each_pair's_order": {"agree": 1, "disagree": 0}, "mean_difference": -0.172, "mean_absolute_difference_as_percent_of_the_mean_size": 8.5, "mean_absolute_difference_in_changes_between_members_as_percent_of_their_mean_size": 36.7}, "r²SCAN against HSE06": {"on_each_member's_sign": {"agree": 2, "disagree": 0}, "on_each_pair's_order": {"agree": 1, "disagree": 0}, "mean_difference": -0.212, "mean_absolute_difference_as_percent_of_the_mean_size": 10.4, "mean_absolute_difference_in_changes_between_members_as_percent_of_their_mean_size": 26.2}, "PBEsol against HSE06": {"on_each_member's_sign": {"agree": 2, "disagree": 0}, "on_each_pair's_order": {"agree": 1, "disagree": 0}, "mean_difference": -0.516, "mean_absolute_difference_as_percent_of_the_mean_size": 25.4, "mean_absolute_difference_in_changes_between_members_as_percent_of_their_mean_size": 61.1}}}]}